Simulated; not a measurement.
{"reaction": "SiCl(CH3)3 + SiCl(CH3)3 → SiCl2(CH3)2 + Si(CH3)4", "what": "Exchange of ligands in the gas: CH3 on Si changes places with Cl on the Si of SiCl(CH3)3.", "about": "One reaction of two uncharged molecules in the gas. The first is a precursor for atomic layer or chemical vapour deposition, a fragment of one or the product of its earlier exchanges, and the other a co-reactant, etchant, by-product or radical that it may meet. Such reactions run where doses overlap, and are only analogues of those on a surface. The reaction was listed by rule, so the same pair may react faster in another way, and its molecules may never have been made. Each is taken as a monomer, though some, such as BH3 and many of Al's, dimerise. Formulas show which atoms are joined, and no multiple bonds.", "method": {"program": "PySCF 2.15.1, in Gaussian basis sets with density fitting. Elements beyond Kr have scalar-relativistic core potentials, and lighter ones no relativity.", "search": "The learned potential OrbMol-v2 searched each molecule's shapes, conformers and spins. It sought the path from random guesses with the bonds half made, and by drawing the free molecules together, and followed each saddle down on both sides. Isomers of one complex are taken to interconvert freely.", "structures": "The lowest few forms of each molecule and the lowest path's saddles were relaxed in ωB97X-D3(BJ), in def2-TZVP with def2-SVP on C and H. So were that path's intermediates, and the reactants' complex and the deepest one where the potential binds them by over 34 kJ/mol, in one whole spin. That functional also gave the harmonic vibrations (by finite differences), the dipoles, the Mayer bond orders and the Hirshfeld charges, whose free atoms are spherical, spin-restricted Hartree–Fock ones.", "energies": "Single points on those structures in def2-TZVPD, with no counterpoise correction. ωB97M-V is the main method, and each molecule has the spin that is lowest in it. Open shells are unrestricted, and so is a singlet saddle, pair's complex or molecule with a partly filled d shell, where ωB97X-D3(BJ) finds that lower. Those states were tested for stability only in that functional, from which the others start. The d⁰ molecules of Cr, Ru and Os were tested too, unless a doubt says otherwise, but are taken as open shells only where all four functionals prefer that by 8 kJ/mol or more, since exact exchange favours it. Other singlet molecules are restricted and untested. r²SCAN has no exact exchange, and usually puts barriers too low. Spin–orbit coupling is left out, but for the levels of free O, OH and halogen atoms, which are from separate first-order PBE0 runs in our DFT code.", "CCSD(T)": "On restricted Hartree–Fock orbitals with a frozen core, in def2-TZVPP, plus MP2's change on going to def2-QZVPP. It isn't extrapolated to a complete basis. Transition metals' outer s and p shells, and the d shells of Ga to Br and In to I, are correlated in these valence bases with no counterpoise correction, which overbinds their saddles and complexes (by up to 26 kJ/mol, or 39%, in a few tests in MP2).", "thermal_terms": "Ideal gases at 1 bar, of rigid rotors with unscaled harmonic vibrations, each in one conformer. The entropy of modes under about 100 cm⁻¹ is damped by Grimme's formula. All the methods share these terms.", "rates": "Transition-state theory from the free reactants over each saddle, with Eckart's tunnelling. That is in series with their meeting, as hard spheres 5 Å across, and with the products' parting, by detailed balance with such a meeting (or for a single product, with its falling apart at kT/h). They're forward rates, in the limit of high pressure, with any complex in a steady state. An error of 10 kJ/mol changes one eightfold at 300 °C. The shared entropies' error can be tenfold too, and isn't in the spread."}, "known_errors": ["Against measurements on small molecules, ωB97M-V missed three of our five marks. Its reaction enthalpies are off by 7 kJ/mol on average (8%) in 27 cases with no transition metal, which passed, and by 20 (24%) in 14 with one, which missed. Its 16 rates of abstraction are off threefold on average, which passed. Its 12 other rates are off twentyfold, and their changes between like cases by 106%, which missed. The worst are its only two of transition metals: Ti(NMe2)4 with NH3 is ten million times too slow, for no known reason, and Fe(CO)4 with H2, which changes spin, 20,000 times too fast. Its 20 activation energies are off by 7 kJ/mol (42%), which missed. In that order CCSD(T), which lacks that Ti case, is off by 6%, 16%, elevenfold, eightfold and 21%. Four more cases have no calculated rate. Nearly all the rates are of silanes and germanes, and none is of Mo, W, Ru, Rh or Ir, nor of an exchange between centres, a silylation, an addition to an oxo or a transfer of O.", "In 47 random cases with a rate, most of them small, a separate search from other random starts gave one over ten times higher in 1 (2%), by 300,000 times, and over ten times lower in 2.", "DFT refines only the potential's lowest saddle for a stage, unless that fails. "], "molecules": {"SiCl(CH3)3": {"spin": "singlet", "reacting_bonds": ["Si–C 1.86 Å, order 1.15", "Si–Cl 2.08 Å, order 1.09"], "charges_e": ["Si +0.39"], "dipole_D": 2.32, "symmetry_number": 3}, "SiCl2(CH3)2": {"spin": "singlet", "reacting_bonds": ["Si–Cl 2.06 Å, order 1.15"], "charges_e": ["Si +0.38"], "dipole_D": 2.48, "symmetry_number": 2}, "Si(CH3)4": {"spin": "singlet", "reacting_bonds": ["Si–C 1.88 Å, order 1.12"], "charges_e": ["Si +0.39"], "dipole_D": 0.0, "symmetry_number": 12}}, "reaction_enthalpy_at_298_K_kJ_mol": {"ωB97M-V": 14.3, "PW6B95-D3(BJ)": 14.1, "PBE0-D3(BJ)": 14.3, "r²SCAN-D4": 14.0, "CCSD(T)": 13.6, "range": "0.7 kJ/mol, 5% of their mean size", "signs": "agree"}, "of_which_zero_point_kJ_mol": -0.2, "reaction_entropy_at_298_K_J_mol_K": -10.4, "ωB97M-V_reaction_free_energy_at_1_bar_kJ_mol": {"100 °C": 18.2, "200 °C": 19.2, "300 °C": 20.2, "400 °C": 21.2}, "paths": [{"whole_spin": "singlet", "tries": 192, "path": "The lowest found. A lower one may exist.", "stages": [{"saddle_between": "the reactants' complex and an intermediate that of the reacting bonds has only the old Si–C and the new Si–C, by descents on the potential, whose saddle is like this one", "imaginary_mode_cm-1": "165i", "enthalpy_over_the_free_reactants_at_298_K_kJ_mol": {"ωB97M-V": 224.0, "PW6B95-D3(BJ)": 222.2, "PBE0-D3(BJ)": 216.2, "r²SCAN-D4": 219.4, "range": "7.8 kJ/mol, 4% of their mean size", "signs": "agree"}, "of_which_zero_point_kJ_mol": 3.1, "entropy_at_298_K_J_mol_K": -175.9, "parting": ["Si–C 1.90 Å, order 0.97", "Si–Cl 2.73 Å, order 0.39"], "forming": ["Si–Cl 3.61 Å, order 0.05", "Si–C 2.32 Å, order 0.47"], "other_bonds_between_the_two": ["H–Si 1.91 Å, order 0.17", "H–Cl 1.98 Å, order 0.20"], "charge_on_the_first_reactants_atoms_e": 0.13, "structure_Å": "C 0.00 0.00 0.00; H 1.01 -0.27 0.36; H -0.23 1.03 0.33; H -0.01 -0.02 -1.10; Si -1.22 -1.21 0.68; C -0.97 -2.96 0.14; H 0.01 -3.30 0.50; H -1.75 -3.62 0.55; H -0.99 -3.03 -0.96; C -1.26 -1.11 2.57; H -0.18 -1.47 2.64; H -2.03 -1.79 2.94; H -1.45 -0.07 2.86; Cl -3.13 -0.61 0.11; C 1.16 -0.04 4.83; H 0.89 0.54 5.73; H 1.17 0.65 3.96; H 2.17 -0.45 4.92; Si -0.07 -1.39 4.55; C 0.16 -3.18 4.99; H -0.35 -3.40 5.94; H -0.26 -3.82 4.21; H 1.23 -3.42 5.06; C -1.63 -0.86 5.45; H -1.38 -0.88 6.53; H -2.48 -1.54 5.30; H -1.95 0.17 5.21; Cl 1.72 -2.07 2.60"}, {"no_saddle_in_DFT": "The potential has one between an intermediate that of the reacting bonds has only the old Si–C and the new Si–C and the products' complex. DFT converged one from it, but its descents didn't reach those minima.", "electronic_energy_of_the_potentials_saddle_over_the_free_reactants_kJ_mol": {"ωB97M-V": 209.4, "PW6B95-D3(BJ)": 204.8, "PBE0-D3(BJ)": 199.3, "r²SCAN-D4": 204.2, "range": "10.1 kJ/mol, 5% of their mean size", "signs": "agree"}}]}], "rates": {"°C": [100, 200, 300, 400], "log10_rate_constant_cm3_per_molecule_and_s": {"ωB97M-V": [-47.1, -40.4, -36.0, -32.9], "PW6B95-D3(BJ)": [-46.8, -40.2, -35.9, -32.8], "PBE0-D3(BJ)": [-46.0, -39.5, -35.3, -32.3], "r²SCAN-D4": [-46.4, -39.9, -35.6, -32.6], "range": [1.1, 0.9, 0.7, 0.6]}, "ωB97M-V_log10_chance_per_collision": [-37.3, -30.6, -26.3, -23.2], "ωB97M-V_limited_at_300_°C_by": "a saddle", "ωB97M-V_tunnelling_factor_at_the_highest_saddle": [1.0, 1.0, 1.0, 1.0]}, "doubts": ["Some of these results are doubtful; see the notes after them."], "notes_on_the_results": {"doubts": ["A stage of the singlet path has no saddle in DFT, and its rate takes that stage to be no bottleneck."]}, "run_times": ["search over shapes, conformers and spins, with the learned potential OrbMol-v2, 3 runs (11 to 17 atoms): 17 to 30 s each on 4 vCPUs (AMD EPYC).", "ωB97X-D3(BJ) relaxations and vibrations, and single points in four functionals, in PySCF, 3 runs (11 to 17 atoms): 169 to 282 s each on 8 vCPUs (AMD EPYC, Intel Xeon).", "search for a reaction's path, with the learned potential OrbMol-v2, 2 runs (28 atoms): 1,036 to 1,967 s each on 16 vCPUs (AMD EPYC).", "ωB97X-D3(BJ) saddle search and vibrations, and single points in four functionals, in PySCF, 2 runs (28 atoms): 3,027 to 8,468 s each on 16 vCPUs (Intel Xeon).", "ωB97X-D3(BJ) relaxation of a complex, in PySCF (28 atoms): 2,218 s on 16 vCPUs (AMD EPYC).", "CCSD(T) in a triple-zeta basis, and MP2 in that and a quadruple-zeta one, in PySCF, 2 runs (14 to 17 atoms): 504 to 1,135 s each on 16 vCPUs (AMD EPYC).", "CCSD(T) in a triple-zeta basis, and MP2 in that and a quadruple-zeta one, in PySCF (11 atoms): 628 s on 8 vCPUs (AMD EPYC)."]}